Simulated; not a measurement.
{"formula": "Y(CO3)F", "space_group": "P-62m", "property": "effective masses", "method": {"name": "r²SCAN without spin–orbit coupling or phonons, as the bare bands' conductivity masses, averaged over each edge's carriers at 300 K", "program": "The DFT code and BoltzTraP2 26.3.1", "known_error": "In our tests against HSE06 with spin–orbit coupling, r²SCAN's mean masses were 8% off for the electrons of 12 semiconductors and 13% off for the holes of nine, which were mostly too light."}, "notes": ["A carrier's mass is the harmonic mean over directions.", "The distance to the next band is the least at one k-point, among the states within 0.1 eV of the edge.", "Values are capped at 50 mₑ. A heavier mass is only rough, and the interpolation's noise can make it far too light.", "The remaining notes are on the crystal's structure and ground state.", "The gap in r²SCAN is typically 20 to 30% too narrow, by our tests."], "caution": "The crystal's structure or ground state is in some doubt; see the notes after the results.", "values": {"electron_mass_mₑ": 2.1, "electron_masses_by_direction_mₑ": {"in the ab plane": 3.2, "along c": 1.3}, "electron_density_of_states_mass_mₑ": 4.1, "effective_density_of_conduction_states_at_300_K_per_cm3": 2e+20, "conduction_bottom_at": "L", "distance_to_the_next_conduction_band_eV": 0.07, "hole_mass_mₑ": 2.5, "hole_masses_by_direction_mₑ": {"in the ab plane": "over 50", "along c": 0.86}, "hole_density_of_states_mass_mₑ": 9.0, "effective_density_of_valence_states_at_300_K_per_cm3": 6.8e+20, "valence_top_at": "M", "distance_to_the_next_valence_band_eV": 0.0}, "structure": {"cell": {"a": 6.873, "c": 4.757}, "sites": [["Y", "3f", 0.3229, 0, 0], ["C", "3g", 0.6036, 0, 0.5], ["O", "3g", 0.4162, 0, 0.5], ["O", "6i", 0.6916, 0, 0.2641], ["F", "1a", 0, 0, 0], ["F", "2c", "1/3", "2/3", 0]], "relaxed_in": "r²SCAN", "starting_structure": "a guess, made by putting other elements into another crystal's structure, and relaxing or resizing it with learned potentials"}, "ground_state": {"method": "r²SCAN", "program": "dft", "energy_above_hull_meV_per_atom": 44, "magnetic_order": "none"}, "notes_on_the_results": {"notes": ["Holes, whose edge lies at M: 54 mₑ in the ab plane and 0.86 along c, with a harmonic mean of 2.51. Their density-of-states mass, with all bands and valleys, is 9.00 mₑ. At the edge's own wavevector, the next band lies 0.11 eV lower. Among the states within 0.1 eV of the edge, that vertical distance falls to zero.", "The remaining notes are on the crystal's structure and ground state.", "The crystal lies 44 meV per atom above another structure of this formula, one from our own calculations in space group P-62c."]}, "run_times": {"this_property": ["r²SCAN single point with band energies (18 atoms, 80 k-points, bands at 35 k-points): 14 s on 4 vCPUs (AMD EPYC).", "r²SCAN single point with band energies, 4 runs (18 atoms, 80 k-points): from 11 s (bands at 159 k-points) to 19 s (bands at 320 k-points) on 16 vCPUs (AMD EPYC), summing to 60 s.", "BoltzTraP2, band interpolation and Boltzmann transport (18 atoms, 6 bands, 363 irreducible k-points): 7 s on 4 vCPUs (AMD EPYC).", "Together these used 17 vCPU-minutes."]}}